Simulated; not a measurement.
{"material": "P3₁21 IrGe₄(0001) on P2₁/m V₂O₅(001)", "family": "metals on semiconductors and insulators", "design": {"substrate": "V2O5", "film": "IrGe4", "fit": 1}, "method": "One abrupt interface between two stoichiometric slabs in vacuum, at 0 K, with the film strained to the substrate. Indices are on the axes of each space group's standard setting. Each crystal was relaxed beforehand in r²SCAN+rVV10 in VASP. The learned potential PET-MAD ranked its faces and endings, and with D3 chose the arrangement, and but for magnetic metals and some other magnets set the film's thinning and inner displacements and each slab's far face, which DFT holds as they are. r²SCAN+rVV10 in our DFT code (PAW, 480 eV, dipole correction) relaxed up to 6 Å on each side of the interface, and the same atoms of each slab alone, for up to three pairs of endings. The values are those of the pair with the highest work of separation less the cost of its two cuts, which is the potential's less what the bare slabs gain in DFT. Band edges are those of the unstrained bulk crystals in HSE06, plus any spin–orbit shift from r²SCAN in VASP, lined up by the atoms' potentials in each slab's middle, and followed to the interface along any field there.", "check_against_measurements": {"summary": "The barriers were compared with published measurements on 249 pairs, whatever face was measured and with a pair's two barriers related by its measured gap, and were 0.45 eV off for electrons and 0.53 for holes (root mean square), with the largest misses on wide gaps. Their differences between two substrates under one metal beat predicting none, though for electrons only narrowly without the gaps of over 5 eV, but those between two metals on one substrate didn't: they were 0.44 eV off against 0.38, though 70% of those measured at 0.2 eV or more had the right sign. The works were compared with those of 62 pairs, mostly from liquid drops on ceramics or glass and then raised by 28% (the median by which the solid metals' calculated surface energies exceed their liquids' measured surface tensions), and were 0.76 J/m² too high on average, most of all on nitrides, SiC and diamond, and their differences were worse than predicting none (1.04 against 0.54 J/m²). The dipole is unchecked. Where two metals' barriers were calculated to differ by 0.65 eV or more, the measured difference was typically a third of that, so a ranking of metals is the calculation's, and may not hold in real contacts. The 25 electron barriers that were calculated at 0.6 eV or less, with 1.5 eV or more for holes, were 0.5 eV too low on average. About a fifth of the library was added after this comparison: most of its magnets, ordered alloys and semimetals, every crystal of over 24 atoms, and those with Pr, Nd or a noble gas. Eleven electron barriers with those metals, seven of them Cr's, were then 0.77 eV off, or 0.43 without Cr on BN, which was 2.2 eV too low. Three more were stopped unfinished.", "properties": {"electron barrier": {"bar": "missed, with an error in a change of substrate of 0.63 eV, against a bar of 0.40 and 1.31 for predicting no change", "least_change_taken_as_resolved": "0.65 eV"}, "hole barrier": {"bar": "missed, with an error in a change of substrate of 0.80 eV, against a bar of 0.40 and 1.71 for predicting no change", "least_change_taken_as_resolved": "0.8 eV"}}, "failed": {"a barrier's change between two metals on one substrate": "an error of 0.44 eV, against a bar of 0.40 and 0.38 for predicting no change", "work of separation": "an error in a change of 1.04 J/m², against a bar of 0.45 and 0.54 for predicting no change"}}, "known_limit": "Against measurements of liquid metals on crystals with a gap, this method's works of separation did worse than predicting no change. They are those of ideal, clean faces, and can be many times the measured ones, above all on diamond, SiC and nitrides.", "warnings": ["Nothing tests how far the two crystals would react in time, or whether this interface could be grown. Other faces, endings or oxygen contents can give very different values."], "caution": "Some of these results are doubtful; see the notes after them.", "substrate": {"formula": "V2O5", "space_group": "P2_1/m", "lattice_lengths_A": [6.248, 3.549, 6.996], "face": "(001)", "cells_in_the_ending": 1, "outer_planes_before_relaxing": "O, VO at 1.5 Å, O₂ at 2.2 Å, V at 2.8 Å", "on_the_relaxed_bare_face": "each element's outermost atom lies at a depth of 0.0 Å for O and 1.5 Å for V", "hse06_gap_eV": 2.83, "r2scan_rvv10_gap_without_spin_orbit_coupling_eV": 1.75, "spin_orbit_coupling_included": false, "bare_ionisation_energy_eV": 9.77, "bare_electron_affinity_eV": 6.94}, "film": {"formula": "IrGe4", "space_group": "P3_121", "lattice_lengths_A": [6.206, 6.206, 7.779], "face": "(0001)", "cells_in_the_ending": 1, "outer_planes_before_relaxing": "Ge, Ge at 0.9 Å, Ir at 1.3 Å, Ge at 1.7 Å (the cut goes through a plane of Ge₂, and leaves it partly filled, with Ge)", "on_the_relaxed_bare_face": "each element's outermost atom lies at a depth of 0.0 Å for Ge and 1.1 Å for Ir", "note": "The lattice lengths are the unstrained crystal's, and the bare levels the strained film's.", "bare_work_function_eV": 4.57}, "fit": "2 cells of IrGe₄(0001) on 3 of V₂O₅(001), with [11-20] along [100], in 66.5 Å² and 176 atoms; the film is strained by +0.7% and −0.9% in the plane and +0.1% along its normal", "values": {"electron_barrier_eV": 0.32, "hole_barrier_eV": 2.52, "work_of_separation_J_per_m2": 1.13, "shortest_distance_across_A": 1.84, "interface_dipole_eV": -2.68}, "standard_errors": {"electron_barrier_eV": 0.2, "hole_barrier_eV": 0.2, "interface_dipole_eV": 0.2}, "definitions": {"electron_barrier_eV": "The substrate's conduction edge less the Fermi level.", "hole_barrier_eV": "The Fermi level less the substrate's valence edge.", "work_of_separation_J_per_m2": "The energy to part the interface into two relaxed slabs, with the film still strained.", "shortest_distance_across_A": "The shortest distance between an atom of the substrate and one of the film.", "interface_dipole_eV": "How far joining raises the film's levels against the substrate's, from where a common vacuum level puts them.", "standard_errors": "Rough allowances for tied endings, a field in a slab, charge in r²SCAN's bands or a semimetal's gap on the k-mesh. They aren't statistical, and leave out the method's own error."}, "search": ["the learned potential PET-MAD, with D3's dispersion, relaxed 48 placings of 3 pairs of endings, and has a work of separation of 1.09 J/m² for this one", "V₂O₅ ends, before relaxing and in one cell of its face, in O, VO at 1.5 Å, O₂ at 2.2 Å, V at 2.8 Å", "IrGe₄ ends, before relaxing and in one cell of its face, in Ge, Ge at 0.9 Å, Ir at 1.3 Å, Ge at 1.7 Å (the cut goes through a plane of Ge₂, and leaves it partly filled, with Ge)", "IrGe₄ is chiral, and the search may have laid it in either hand"], "other_endings": ["in the same DFT with IrGe₄ ending in Ge₂, Ge at 0.9 Å, Ir at 1.3 Å, Ge at 1.7 Å, which ranks 0.07 J/m² behind: electron barrier 0.29 eV, hole barrier 2.55 eV, dipole −2.55 eV and work of separation 1.14 J/m², with a bare work function of 4.67 eV for IrGe₄ and Ge–O nearest across (its joined cell's furthest atom, of Ge, moved 1.69 Å; less sure, for charge in r²SCAN's own bands, a rearranged joined cell and a rearranged bare slab)", "in the same DFT with IrGe₄ ending in Ge, Ir at 0.4 Å, Ge at 0.8 Å, Ge₂ at 1.7 Å, which ranks 0.30 J/m² behind: electron barrier 0.33 eV, hole barrier 2.50 eV, dipole −2.66 eV and work of separation 0.89 J/m², with a bare work function of 4.61 eV for IrGe₄ and Ge–O nearest across (its joined cell's furthest atom, of Ge, moved 1.28 Å; less sure, for charge in r²SCAN's own bands, a rearranged joined cell and a rearranged bare slab)"], "bonding": "shortest distance across 1.84 Å (Ge–O, the film's atom first); contacts within 1.17 times their covalent radii and 0.7 Å of both atoms' shortest: Ge–O 6.0 per nm² at 1.84–2.00 Å, Ir–O 1.5 per nm² at 2.07 Å", "structure": {"cell_A": [[0.0, 6.248, 0.0], [-10.647, 0.0, 0.0], [0.0, 0.0, 48.0]], "symbols": "O O V O O V O O V O O V O O O O V O O V O O V O O V O O O O V O O V O O V O O V O O O O V O O V O O V O O V O O O O V O O V O O V O O V O O O O V O O V O O V O O V O O O O V O O V O O V O O V O O O O V O O V O O V O O V O O O O V O O V O O V O O V O O Ge Ge Ir Ge Ge Ge Ge Ir Ge Ge Ge Ge Ir Ge Ge Ge Ge Ir Ge Ge Ge Ge Ir Ge Ge Ge Ge Ir Ge Ge Ge Ge Ir Ge Ge Ge Ge Ir Ge Ge Ge Ge Ir Ge Ge Ge Ge Ir Ge Ge", "substrate_atoms": 126, "positions_from_the_learned_potential_A": [[-4.43, 1.88, 6.78], [-4.44, 5.88, 8.16], [-4.43, 1.48, 8.28], [-6.21, 1.51, 8.9], [-4.44, 3.38, 9.03], [-4.44, 4.91, 9.58], [-6.21, 5.21, 10.04], [-4.44, 0.82, 10.52], [-6.21, 1.13, 10.97], [-6.21, 2.66, 11.5], [-4.44, 4.53, 11.67], [-6.21, 4.57, 12.27], [-6.21, 0.15, 12.4], [-4.44, 1.95, 13.77], [-6.21, 4.15, 13.78], [-4.44, 5.95, 15.15], [-4.44, 1.55, 15.3], [-6.21, 1.56, 15.9], [-4.44, 3.43, 16.05], [-4.44, 4.97, 16.58], [-6.21, 5.29, 17.05], [-4.44, 0.85, 17.5], [-6.21, 1.16, 17.97], [-6.21, 2.71, 18.5], [-4.44, 4.58, 18.65], [-6.21, 4.58, 19.25], [-6.21, 0.19, 19.4], [-4.44, 1.99, 20.77], [-6.21, 4.18, 20.78], [-4.41, 6.0, 22.16], [-4.44, 1.62, 22.28], [-6.22, 1.6, 22.88], [-4.44, 3.47, 23.03], [-4.45, 5.02, 23.54], [-6.22, 5.32, 24.01], [-4.43, 0.93, 24.52], [-6.2, 1.23, 24.93], [-6.19, 2.76, 25.5], [-4.47, 4.66, 25.59], [-6.27, 4.65, 26.14], [-6.22, 0.23, 26.37], [-6.38, 4.22, 27.72], [-0.88, 1.88, 6.78], [-0.89, 5.88, 8.16], [-0.89, 1.48, 8.28], [-2.66, 1.51, 8.9], [-0.89, 3.38, 9.03], [-0.89, 4.91, 9.58], [-2.66, 5.21, 10.04], [-0.89, 0.82, 10.52], [-2.67, 1.13, 10.97], [-2.66, 2.66, 11.5], [-0.89, 4.53, 11.67], [-2.66, 4.57, 12.27], [-2.66, 0.15, 12.4], [-0.89, 1.95, 13.77], [-2.66, 4.15, 13.78], [-0.89, 5.95, 15.15], [-0.89, 1.55, 15.3], [-2.66, 1.56, 15.9], [-0.89, 3.43, 16.05], [-0.89, 4.97, 16.58], [-2.66, 5.29, 17.05], [-0.89, 0.85, 17.5], [-2.66, 1.16, 17.97], [-2.66, 2.71, 18.5], [-0.89, 4.58, 18.65], [-2.66, 4.58, 19.25], [-2.66, 0.19, 19.4], [-0.89, 1.99, 20.77], [-2.66, 4.18, 20.78], [-0.86, 6.02, 22.19], [-0.88, 1.68, 22.29], [-2.64, 1.61, 22.91], [-0.87, 3.5, 23.06], [-0.91, 5.06, 23.56], [-2.66, 5.3, 24.08], [-0.88, 0.9, 24.61], [-2.67, 1.28, 24.9], [-2.66, 2.79, 25.47], [-0.9, 4.66, 25.73], [-2.73, 4.77, 26.13], [-2.69, 0.26, 26.41], [-2.91, 4.16, 27.69], [-7.98, 1.88, 6.78], [-7.99, 5.88, 8.16], [-7.98, 1.48, 8.28], [-9.76, 1.51, 8.9], [-7.99, 3.38, 9.03], [-7.99, 4.91, 9.58], [-9.76, 5.21, 10.04], [-7.99, 0.82, 10.52], [-9.76, 1.13, 10.97], [-9.76, 2.66, 11.5], [-7.99, 4.53, 11.67], [-9.76, 4.57, 12.27], [-9.76, 0.15, 12.4], [-7.99, 1.95, 13.77], [-9.76, 4.15, 13.78], [-7.99, 5.95, 15.15], [-7.99, 1.55, 15.3], [-9.76, 1.56, 15.9], [-7.99, 3.43, 16.05], [-7.99, 4.97, 16.58], [-9.76, 5.29, 17.05], [-7.99, 0.85, 17.5], [-9.76, 1.16, 17.97], [-9.76, 2.71, 18.5], [-7.99, 4.58, 18.65], [-9.76, 4.58, 19.25], [-9.76, 0.19, 19.4], [-7.99, 1.99, 20.77], [-9.76, 4.18, 20.78], [-8.06, 6.01, 22.17], [-7.99, 1.64, 22.28], [-9.77, 1.63, 22.94], [-8.01, 3.48, 23.03], [-7.98, 5.02, 23.54], [-9.78, 5.31, 24.16], [-7.99, 0.94, 24.54], [-9.75, 1.18, 24.96], [-9.77, 2.73, 25.65], [-7.99, 4.63, 25.57], [-9.79, 4.51, 26.04], [-9.63, 0.22, 26.56], [-9.65, 4.44, 27.93], [-0.39, 5.51, 41.22], [-3.15, 2.25, 40.52], [-2.19, 4.46, 39.87], [-4.7, 4.38, 39.7], [-5.38, 2.02, 38.69], [-2.61, 0.39, 38.78], [-2.01, 3.19, 37.82], [-0.57, 1.15, 37.39], [-4.5, 0.12, 37.05], [-1.02, 5.18, 36.13], [-3.87, 3.49, 36.09], [-1.75, 1.5, 35.2], [-4.24, 1.32, 34.81], [-3.16, 5.29, 34.42], [-0.58, 5.9, 33.51], [-0.6, 3.04, 33.55], [-3.44, 2.17, 32.58], [-2.26, 4.44, 32.26], [-4.76, 4.66, 31.85], [-5.62, 2.01, 30.77], [-2.63, 0.3, 30.85], [-2.03, 2.93, 30.31], [-0.46, 1.15, 29.8], [-4.51, 0.26, 29.16], [-3.92, 2.95, 28.74], [-5.71, 2.39, 41.22], [-8.47, 5.37, 40.52], [-7.52, 1.33, 39.87], [-10.02, 1.26, 39.7], [-0.06, 5.14, 38.69], [-7.93, 3.51, 38.78], [-7.33, 0.06, 37.82], [-5.9, 4.28, 37.39], [-9.82, 3.24, 37.05], [-6.35, 2.06, 36.13], [-9.19, 0.37, 36.09], [-7.07, 4.63, 35.2], [-9.56, 4.45, 34.81], [-8.49, 2.17, 34.42], [-5.93, 2.78, 33.47], [-5.93, 6.17, 33.51], [-8.72, 5.27, 32.54], [-7.61, 1.31, 32.19], [-10.07, 1.44, 31.94], [-0.24, 5.13, 30.81], [-7.9, 3.52, 30.86], [-7.26, 0.07, 29.93], [-5.79, 4.31, 29.7], [-9.91, 3.28, 29.39], [-9.42, 0.1, 28.39]], "relaxed_positions_A": [[-4.43, 1.88, 6.78], [-4.44, 5.88, 8.16], [-4.43, 1.48, 8.28], [-6.21, 1.51, 8.9], [-4.44, 3.38, 9.03], [-4.44, 4.91, 9.58], [-6.21, 5.21, 10.04], [-4.44, 0.82, 10.52], [-6.21, 1.13, 10.97], [-6.21, 2.66, 11.5], [-4.44, 4.53, 11.67], [-6.21, 4.57, 12.27], [-6.21, 0.15, 12.4], [-4.44, 1.95, 13.77], [-6.21, 4.15, 13.78], [-4.44, 5.95, 15.15], [-4.44, 1.55, 15.3], [-6.21, 1.56, 15.9], [-4.44, 3.43, 16.05], [-4.44, 4.97, 16.58], [-6.21, 5.29, 17.05], [-4.44, 0.85, 17.5], [-6.21, 1.16, 17.97], [-6.21, 2.71, 18.5], [-4.44, 4.58, 18.65], [-6.21, 4.58, 19.25], [-6.21, 0.19, 19.4], [-4.44, 1.99, 20.77], [-6.21, 4.18, 20.78], [-4.41, 5.99, 22.18], [-4.44, 1.63, 22.28], [-6.22, 1.57, 22.88], [-4.44, 3.46, 23.03], [-4.46, 5.01, 23.56], [-6.23, 5.3, 24.04], [-4.44, 0.88, 24.53], [-6.21, 1.19, 24.94], [-6.21, 2.72, 25.51], [-4.47, 4.64, 25.62], [-6.26, 4.62, 26.15], [-6.24, 0.2, 26.39], [-6.4, 4.19, 27.73], [-0.88, 1.88, 6.78], [-0.89, 5.88, 8.16], [-0.89, 1.48, 8.28], [-2.66, 1.51, 8.9], [-0.89, 3.38, 9.03], [-0.89, 4.91, 9.58], [-2.66, 5.21, 10.04], [-0.89, 0.82, 10.52], [-2.67, 1.13, 10.97], [-2.66, 2.66, 11.5], [-0.89, 4.53, 11.67], [-2.66, 4.57, 12.27], [-2.66, 0.15, 12.4], [-0.89, 1.95, 13.77], [-2.66, 4.15, 13.78], [-0.89, 5.95, 15.15], [-0.89, 1.55, 15.3], [-2.66, 1.56, 15.9], [-0.89, 3.43, 16.05], [-0.89, 4.97, 16.58], [-2.66, 5.29, 17.05], [-0.89, 0.85, 17.5], [-2.66, 1.16, 17.97], [-2.66, 2.71, 18.5], [-0.89, 4.58, 18.65], [-2.66, 4.58, 19.25], [-2.66, 0.19, 19.4], [-0.89, 1.99, 20.77], [-2.66, 4.18, 20.78], [-0.88, 6.01, 22.2], [-0.88, 1.7, 22.3], [-2.65, 1.59, 22.91], [-0.89, 3.49, 23.04], [-0.9, 5.06, 23.56], [-2.67, 5.27, 24.13], [-0.87, 0.85, 24.6], [-2.67, 1.24, 24.92], [-2.66, 2.75, 25.49], [-0.89, 4.64, 25.76], [-2.71, 4.72, 26.15], [-2.7, 0.22, 26.42], [-2.89, 4.12, 27.72], [-7.98, 1.88, 6.78], [-7.99, 5.88, 8.16], [-7.98, 1.48, 8.28], [-9.76, 1.51, 8.9], [-7.99, 3.38, 9.03], [-7.99, 4.91, 9.58], [-9.76, 5.21, 10.04], [-7.99, 0.82, 10.52], [-9.76, 1.13, 10.97], [-9.76, 2.66, 11.5], [-7.99, 4.53, 11.67], [-9.76, 4.57, 12.27], [-9.76, 0.15, 12.4], [-7.99, 1.95, 13.77], [-9.76, 4.15, 13.78], [-7.99, 5.95, 15.15], [-7.99, 1.55, 15.3], [-9.76, 1.56, 15.9], [-7.99, 3.43, 16.05], [-7.99, 4.97, 16.58], [-9.76, 5.29, 17.05], [-7.99, 0.85, 17.5], [-9.76, 1.16, 17.97], [-9.76, 2.71, 18.5], [-7.99, 4.58, 18.65], [-9.76, 4.58, 19.25], [-9.76, 0.19, 19.4], [-7.99, 1.99, 20.77], [-9.76, 4.18, 20.78], [-8.06, 6.0, 22.18], [-7.99, 1.66, 22.29], [-9.78, 1.63, 22.95], [-8.0, 3.47, 23.02], [-7.99, 5.02, 23.55], [-9.78, 5.27, 24.16], [-8.0, 0.88, 24.53], [-9.76, 1.19, 24.93], [-9.77, 2.73, 25.61], [-8.0, 4.6, 25.59], [-9.78, 4.52, 26.06], [-9.64, 0.22, 26.56], [-9.63, 4.43, 27.93], [-0.38, 5.55, 41.22], [-3.15, 2.29, 40.52], [-2.19, 4.49, 39.87], [-4.7, 4.42, 39.7], [-5.37, 2.05, 38.69], [-2.6, 0.42, 38.78], [-2.0, 3.22, 37.82], [-0.57, 1.19, 37.38], [-4.49, 0.15, 37.05], [-1.02, 5.22, 36.13], [-3.87, 3.53, 36.09], [-1.74, 1.54, 35.2], [-4.23, 1.36, 34.81], [-3.16, 5.33, 34.41], [-0.58, 5.92, 33.5], [-0.6, 3.08, 33.56], [-3.44, 2.17, 32.57], [-2.27, 4.46, 32.25], [-4.76, 4.66, 31.86], [-5.59, 2.04, 30.81], [-2.6, 0.31, 30.88], [-1.99, 2.93, 30.33], [-0.45, 1.14, 29.78], [-4.51, 0.28, 29.19], [-3.89, 2.94, 28.77], [-5.71, 2.42, 41.22], [-8.47, 5.41, 40.52], [-7.51, 1.37, 39.87], [-10.02, 1.29, 39.7], [-0.05, 5.18, 38.69], [-7.93, 3.55, 38.78], [-7.33, 0.1, 37.82], [-5.89, 4.32, 37.38], [-9.82, 3.28, 37.05], [-6.34, 2.09, 36.13], [-9.19, 0.4, 36.09], [-7.07, 4.66, 35.2], [-9.56, 4.48, 34.81], [-8.48, 2.21, 34.41], [-5.93, 2.8, 33.48], [-5.93, 6.19, 33.51], [-8.72, 5.29, 32.53], [-7.61, 1.33, 32.19], [-10.08, 1.47, 31.96], [-0.23, 5.11, 30.8], [-7.87, 3.53, 30.85], [-7.26, 0.06, 29.94], [-5.75, 4.33, 29.69], [-9.87, 3.26, 29.38], [-9.38, 0.12, 28.38]], "largest_force_eV_per_A": 0.061}, "notes_on_the_results": {"warnings": ["The Fermi level has reached r²SCAN's own conduction band, whose carriers hold it back, so the barriers are less sure. The edges are read just behind the relaxed atoms."]}, "run_times": ["structure search with the learned potential PET-MAD and D3 (176 atoms): 636 s on 16 vCPUs (AMD EPYC).", "r²SCAN+rVV10 potentials and edges of a bulk crystal in our DFT code (14 atoms): 6 s on 16 vCPUs (AMD EPYC).", "HSE06 band edges of a bulk crystal in our DFT code (14 atoms): 11 s on 16 vCPUs (AMD EPYC).", "r²SCAN+rVV10 relaxation of a slab in our DFT code, 7 runs (50 to 176 atoms): 105 to 1,716 s each on 16 vCPUs (Intel Xeon).", "r²SCAN+rVV10 single point of a slab in our DFT code, 3 runs (176 atoms): 315 to 387 s each on 60 vCPUs (Intel Xeon).", "r²SCAN+rVV10 single point of a slab in our DFT code, 4 runs (50 to 126 atoms): 60 to 303 s each on 16 vCPUs (Intel Xeon)."]}